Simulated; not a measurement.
{"series": "Wet etching by F⁻, with 3 further water molecules: Si–OSiH₃, with OH or H on the centre", "what_changes": "the number of H groups on the centre", "about": "These values are gathered from the members' own records, and the series may have further members that aren't given here. A pair of members is compared in the methods that have both. The methods disagree on it if two put it in opposite orders, each by more than any stated margin, and it's otherwise too close to tell if one is within that margin. Signs are counted likewise. A percentage is null where the mean size is within the margin. Agreement between methods doesn't show that they're right.", "quantities": [{"quantity": "the free-energy barrier at 25 °C, in kJ/mol, as the largest rise from the separate reactants, their complex or an intermediate", "methods_and_checks": ["Each cluster is a free molecule, whose name gives the bond that breaks after a dash, or as atoms 1 and 2 of its SMILES, and one step's rate isn't a film's etch rate. The functionals' values are def2-TZVPD single points by PySCF 2.15.1, in SMD water unless another continuum is named, on B3LYP-D4's structures, which a learned potential proposed, and with B3LYP-D4's vibrations. Any CCSD(T) is Psi4 1.11's DLPNO, with MP2's correction to the basis limit and ωB97M-V's solvation. The separate reactants are the cluster alone, and the etchant with its waters, each at 1 mol/L but for water, which is pure. Every method's barrier is along the path whose top is the lowest found by ωB97M-V, though it may start from a minimum beside that path, and every method's highest free energy is on that same path, which needn't be the lowest by the other methods. These calculations missed their check against measurements. ωB97M-V's barriers are 13 kJ/mol (17%) off on average for molecules in water, and order 49 of 53 clearly different pairs rightly, but its differences are about as far off as the measured ones are large. Against films' etch rates it's 27 kJ/mol (30%) off for Si, Ge and their compounds, and 44 (54%) too low for metals' oxides. It orders only 24 of 35 clear pairs of films rightly, and wrongly makes nitride faster than silica in dilute HF, and Ge slower than Si in H₂O₂."], "members": [{"member": "Si(OH)₃–OSiH₃", "note": "Associative.", "ωB97M-V": 57.1, "PBE0-D3(BJ)": 58.0, "r²SCAN-D4": 48.9, "LC-ωPBE-D3(BJ)": 68.0, "CCSD(T)": 59.6, "ωB97M-V in C-PCM": 52.3}, {"member": "SiH(OH)₂–OSiH₃", "note": "Associative.", "ωB97M-V": 53.4, "PBE0-D3(BJ)": 51.6, "r²SCAN-D4": 42.1, "LC-ωPBE-D3(BJ)": 62.9, "CCSD(T)": 55.3, "ωB97M-V in C-PCM": 48.0}, {"member": "SiH₂(OH)–OSiH₃", "note": "Associative. Its record lists a doubt.", "ωB97M-V": 63.0, "PBE0-D3(BJ)": 57.1, "r²SCAN-D4": 49.6, "LC-ωPBE-D3(BJ)": 70.2, "CCSD(T)": 65.3, "ωB97M-V in C-PCM": 56.8}, {"member": "SiH₃–OSiH₃", "note": "Associative. Its record lists a doubt.", "ωB97M-V": 68.2, "PBE0-D3(BJ)": 66.7, "r²SCAN-D4": 61.4, "LC-ωPBE-D3(BJ)": 75.0, "CCSD(T)": 69.0, "ωB97M-V in C-PCM": 67.0}], "agreement": {"margin": 4.0, "all methods": {"on_each_member's_sign": {"agree": 4, "disagree": 0}, "on_each_pair's_order": {"agree": 3, "disagree": 0, "too_close_to_tell": 3}}, "PBE0-D3(BJ) against ωB97M-V": {"on_each_member's_sign": {"agree": 4, "disagree": 0}, "on_each_pair's_order": {"agree": 4, "disagree": 0, "too_close_to_tell": 2}, "mean_difference": -2.07, "mean_absolute_difference_as_percent_of_the_mean_size": 4.2, "mean_absolute_difference_in_changes_between_members_as_percent_of_their_mean_size": 41.2}, "r²SCAN-D4 against ωB97M-V": {"on_each_member's_sign": {"agree": 4, "disagree": 0}, "on_each_pair's_order": {"agree": 4, "disagree": 0, "too_close_to_tell": 2}, "mean_difference": -9.93, "mean_absolute_difference_as_percent_of_the_mean_size": 16.4, "mean_absolute_difference_in_changes_between_members_as_percent_of_their_mean_size": 45.5}, "LC-ωPBE-D3(BJ) against ωB97M-V": {"on_each_member's_sign": {"agree": 4, "disagree": 0}, "on_each_pair's_order": {"agree": 4, "disagree": 0, "too_close_to_tell": 2}, "mean_difference": 8.6, "mean_absolute_difference_as_percent_of_the_mean_size": 14.2, "mean_absolute_difference_in_changes_between_members_as_percent_of_their_mean_size": 29.0}, "CCSD(T) against ωB97M-V": {"on_each_member's_sign": {"agree": 4, "disagree": 0}, "on_each_pair's_order": {"agree": 4, "disagree": 0, "too_close_to_tell": 2}, "mean_difference": 1.87, "mean_absolute_difference_as_percent_of_the_mean_size": 3.1, "mean_absolute_difference_in_changes_between_members_as_percent_of_their_mean_size": 10.9}, "ωB97M-V in C-PCM against ωB97M-V": {"on_each_member's_sign": {"agree": 4, "disagree": 0}, "on_each_pair's_order": {"agree": 5, "disagree": 0, "too_close_to_tell": 1}, "mean_difference": -4.4, "mean_absolute_difference_as_percent_of_the_mean_size": 7.3, "mean_absolute_difference_in_changes_between_members_as_percent_of_their_mean_size": 31.0}}}, {"quantity": "the path's highest free energy above the separate reactants at 25 °C, in kJ/mol", "methods_and_checks": ["Each cluster is a free molecule, whose name gives the bond that breaks after a dash, or as atoms 1 and 2 of its SMILES, and one step's rate isn't a film's etch rate. The functionals' values are def2-TZVPD single points by PySCF 2.15.1, in SMD water unless another continuum is named, on B3LYP-D4's structures, which a learned potential proposed, and with B3LYP-D4's vibrations. Any CCSD(T) is Psi4 1.11's DLPNO, with MP2's correction to the basis limit and ωB97M-V's solvation. The separate reactants are the cluster alone, and the etchant with its waters, each at 1 mol/L but for water, which is pure. Every method's barrier is along the path whose top is the lowest found by ωB97M-V, though it may start from a minimum beside that path, and every method's highest free energy is on that same path, which needn't be the lowest by the other methods. These calculations missed their check against measurements. ωB97M-V's barriers are 13 kJ/mol (17%) off on average for molecules in water, and order 49 of 53 clearly different pairs rightly, but its differences are about as far off as the measured ones are large. Against films' etch rates it's 27 kJ/mol (30%) off for Si, Ge and their compounds, and 44 (54%) too low for metals' oxides. It orders only 24 of 35 clear pairs of films rightly, and wrongly makes nitride faster than silica in dilute HF, and Ge slower than Si in H₂O₂."], "members": [{"member": "Si(OH)₃–OSiH₃", "ωB97M-V": 57.1, "PBE0-D3(BJ)": 58.0, "r²SCAN-D4": 47.3, "LC-ωPBE-D3(BJ)": 68.0, "CCSD(T)": 59.6, "ωB97M-V in C-PCM": 52.3}, {"member": "SiH(OH)₂–OSiH₃", "ωB97M-V": 53.4, "PBE0-D3(BJ)": 51.6, "r²SCAN-D4": 42.1, "LC-ωPBE-D3(BJ)": 62.9, "CCSD(T)": 55.3, "ωB97M-V in C-PCM": 48.0}, {"member": "SiH₂(OH)–OSiH₃", "ωB97M-V": 63.0, "PBE0-D3(BJ)": 57.1, "r²SCAN-D4": 49.6, "LC-ωPBE-D3(BJ)": 70.2, "CCSD(T)": 65.3, "ωB97M-V in C-PCM": 56.8}, {"member": "SiH₃–OSiH₃", "ωB97M-V": 68.2, "PBE0-D3(BJ)": 66.7, "r²SCAN-D4": 61.4, "LC-ωPBE-D3(BJ)": 75.0, "CCSD(T)": 69.0, "ωB97M-V in C-PCM": 67.0}], "agreement": {"margin": 4.0, "all methods": {"on_each_member's_sign": {"agree": 4, "disagree": 0}, "on_each_pair's_order": {"agree": 3, "disagree": 0, "too_close_to_tell": 3}}, "PBE0-D3(BJ) against ωB97M-V": {"on_each_member's_sign": {"agree": 4, "disagree": 0}, "on_each_pair's_order": {"agree": 4, "disagree": 0, "too_close_to_tell": 2}, "mean_difference": -2.07, "mean_absolute_difference_as_percent_of_the_mean_size": 4.2, "mean_absolute_difference_in_changes_between_members_as_percent_of_their_mean_size": 41.2}, "r²SCAN-D4 against ωB97M-V": {"on_each_member's_sign": {"agree": 4, "disagree": 0}, "on_each_pair's_order": {"agree": 4, "disagree": 0, "too_close_to_tell": 2}, "mean_difference": -10.3, "mean_absolute_difference_as_percent_of_the_mean_size": 17.1, "mean_absolute_difference_in_changes_between_members_as_percent_of_their_mean_size": 42.3}, "LC-ωPBE-D3(BJ) against ωB97M-V": {"on_each_member's_sign": {"agree": 4, "disagree": 0}, "on_each_pair's_order": {"agree": 4, "disagree": 0, "too_close_to_tell": 2}, "mean_difference": 8.6, "mean_absolute_difference_as_percent_of_the_mean_size": 14.2, "mean_absolute_difference_in_changes_between_members_as_percent_of_their_mean_size": 29.0}, "CCSD(T) against ωB97M-V": {"on_each_member's_sign": {"agree": 4, "disagree": 0}, "on_each_pair's_order": {"agree": 4, "disagree": 0, "too_close_to_tell": 2}, "mean_difference": 1.87, "mean_absolute_difference_as_percent_of_the_mean_size": 3.1, "mean_absolute_difference_in_changes_between_members_as_percent_of_their_mean_size": 10.9}, "ωB97M-V in C-PCM against ωB97M-V": {"on_each_member's_sign": {"agree": 4, "disagree": 0}, "on_each_pair's_order": {"agree": 5, "disagree": 0, "too_close_to_tell": 1}, "mean_difference": -4.4, "mean_absolute_difference_as_percent_of_the_mean_size": 7.3, "mean_absolute_difference_in_changes_between_members_as_percent_of_their_mean_size": 31.0}}}]}